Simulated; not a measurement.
{"series": "Adsorption of the hydrides of C, N, O and F on bare anatase TiO₂(001)", "what_changes": "the element", "about": "These values are gathered from the members' own records, and the series may have further members that aren't given here. A pair of members is compared in the methods that have both. The methods disagree on it if two put it in opposite orders, each by more than any stated margin, and it's otherwise too close to tell if one is within that margin. Signs are counted likewise. A percentage is null where the mean size is within the margin. Agreement between methods doesn't show that they're right.", "quantities": [{"quantity": "adsorption energy, in eV", "methods_and_checks": ["Plane-wave PAW DFT, with one adsorbate in a periodic slab's cell. A learned potential proposed the poses, r²SCAN+rVV10 relaxed the best, and the other functionals took its lowest structure, which they relaxed again on metals and left as it was elsewhere, so another form may be lower in them. Each value is for the lowest structure found in which the adsorbate stays whole, counted from the clean slab and the free adsorbate, and is negative for binding. A member that reacted in every start, or in effect in its lowest structure, is missing. Reactions weren't searched for and no barrier was calculated, so a member with no remark on a lower product may be only metastable too. Members can also differ in their cell, as each one's coverage shows, and unlike surfaces in their slab's thickness and in how fully they're ended."], "members": [{"member": "CH4", "note": "0.8 per nm²; no bond to the surface; counted from a metastable form of the clean slab", "r²SCAN+rVV10": -0.21, "rev-vdW-DF2": -0.14, "RPBE-D3": -0.23, "HSE06-D3": -0.23, "ωB97M-V": -0.21}, {"member": "NH3", "note": "0.8 per nm²; N bonded to the surface's Ti at 2.12 Å, hydrogen-bonded, with 1 Ti–O bond of the slab opened; counted from a metastable form of the clean slab", "r²SCAN+rVV10": -1.75, "rev-vdW-DF2": -1.61, "RPBE-D3": -1.59, "HSE06-D3": -1.92, "ωB97M-V": -1.75}, {"member": "H2O", "note": "0.8 per nm²; O bonded to the surface's Ti at 2.17 Å, hydrogen-bonded, with 1 Ti–O bond of the slab opened; counted from a metastable form of the clean slab; the search also met a lower product of a reaction, at -2.11 eV in r²SCAN+rVV10", "r²SCAN+rVV10": -0.85, "rev-vdW-DF2": -0.73, "RPBE-D3": -0.71, "HSE06-D3": -0.89, "ωB97M-V": -0.81}], "agreement": {"margin": 0.05, "all methods": {"on_each_member's_sign": {"agree": 3, "disagree": 0}, "on_each_pair's_order": {"agree": 3, "disagree": 0}}, "rev-vdW-DF2 against r²SCAN+rVV10": {"on_each_member's_sign": {"agree": 3, "disagree": 0}, "on_each_pair's_order": {"agree": 3, "disagree": 0}, "mean_difference": 0.11, "mean_absolute_difference_as_percent_of_the_mean_size": 11.7, "mean_absolute_difference_in_changes_between_members_as_percent_of_their_mean_size": 4.5}, "RPBE-D3 against r²SCAN+rVV10": {"on_each_member's_sign": {"agree": 3, "disagree": 0}, "on_each_pair's_order": {"agree": 3, "disagree": 0}, "mean_difference": 0.0933, "mean_absolute_difference_as_percent_of_the_mean_size": 11.4, "mean_absolute_difference_in_changes_between_members_as_percent_of_their_mean_size": 11.7}, "HSE06-D3 against r²SCAN+rVV10": {"on_each_member's_sign": {"agree": 3, "disagree": 0}, "on_each_pair's_order": {"agree": 3, "disagree": 0}, "mean_difference": -0.0767, "mean_absolute_difference_as_percent_of_the_mean_size": 8.2, "mean_absolute_difference_in_changes_between_members_as_percent_of_their_mean_size": 9.7}, "ωB97M-V against r²SCAN+rVV10": {"on_each_member's_sign": {"agree": 3, "disagree": 0}, "on_each_pair's_order": {"agree": 3, "disagree": 0}, "mean_difference": 0.0133, "mean_absolute_difference_as_percent_of_the_mean_size": 1.4, "mean_absolute_difference_in_changes_between_members_as_percent_of_their_mean_size": 2.6}}}]}